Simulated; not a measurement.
{"formula": "MgNb5O8", "space_group": "P4/m", "property": "plasma frequency and Fermi velocity", "method": {"name": "r²SCAN", "program": "The DFT code and BoltzTraP2 26.3.1", "known_error": "In our tests on 28 metals, its plasma frequencies missed the measured ones by 13% in the median and were mostly too high, most of all in the magnets Fe and FeSn, at 1.7 and 2.6 times the measured."}, "notes": ["BoltzTraP2 interpolated the bands from 156 irreducible k-points. The sums over the Fermi surface are at 300 K, without spin–orbit coupling. The plasma frequency is Drude's, unscreened. All electrons are taken to have one mean free path λ, which isn't calculated. Correlations that make electrons heavier are left out."], "values": {"plasma_frequency_eV": 2.41, "rms_fermi_velocity_1e5_m_per_s": 4.57, "resistivity_times_mean_free_path_1e-16_ohm_m2": 40.4, "lowest_plasma_frequency_eV": 2.25, "highest_plasma_frequency_eV": 2.71, "resistivity_times_mean_free_path_along_best_axis_1e-16_ohm_m2": 37.2, "resistivity_times_mean_free_path_along_worst_axis_1e-16_ohm_m2": 42.1}, "structure": {"cell": {"a": 6.502, "c": 4.092}, "sites": [["Mg", "1a", 0, 0, 0], ["Nb", "1c", 0.5, 0.5, 0], ["Nb", "4k", 0.2086, 0.3962, 0.5], ["O", "4j", 0.1989, 0.3761, 0], ["O", "4k", 0.0959, 0.7086, 0.5]], "relaxed_in": "r²SCAN", "starting_structure": "a guess, made by putting other elements into another crystal's structure, and relaxing or resizing it with learned potentials"}, "ground_state": {"method": "r²SCAN", "program": "dft", "energy_above_hull_meV_per_atom": 235, "magnetic_order": "none"}, "notes_on_the_results": {"notes": ["The plasma frequency is 2.25 eV in the ab plane and 2.71 along c, with a root mean square of 2.41. On their own k-mesh, these sums have 0.13 states per eV and atom at the Fermi level.", "The resistivity times λ is 42.1 × 10⁻¹⁶ Ω m² in the ab plane and 37.2 along c, with a harmonic mean of 40.4."]}, "run_times": {"this_property": ["r²SCAN single point with band energies, 3 runs (14 atoms, 250 k-points): from 8 s (bands at 156 k-points) to 13 s (bands at 320 k-points) on 16 vCPUs (AMD EPYC), summing to 31 s.", "BoltzTraP2, band interpolation and Boltzmann transport, 2 runs (14 atoms, 4 bands): 4 s (63 irreducible k-points) and 4 s (156 irreducible k-points) on 4 vCPUs (AMD EPYC).", "Together these used 8.8 vCPU-minutes."]}}